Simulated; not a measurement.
{"series": "Wet etching by HO₂⁻, as an oxidant, with 3 further water molecules: Ge–SiH₃, with SiH₃ or OSiH₃ on the centre", "what_changes": "the number of OSiH₃ groups on the centre", "about": "These values are gathered from the members' own records, and the series may have further members that aren't given here. A pair of members is compared in the methods that have both. The methods disagree on it if two put it in opposite orders, each by more than any stated margin, and it's otherwise too close to tell if one is within that margin. Signs are counted likewise. A percentage is null where the mean size is within the margin. Agreement between methods doesn't show that they're right.", "quantities": [{"quantity": "the free-energy barrier at 25 °C, in kJ/mol, as the largest rise from the separate reactants, their complex or an intermediate", "methods_and_checks": ["Each cluster is a free molecule, whose name gives the bond that breaks after a dash, or as atoms 1 and 2 of its SMILES, and one step's rate isn't a film's etch rate. The functionals' values are def2-TZVPD single points by PySCF 2.15.1, in SMD water unless another continuum is named, on B3LYP-D4's structures, which a learned potential proposed, and with B3LYP-D4's vibrations. Any CCSD(T) is Psi4 1.11's DLPNO, with MP2's correction to the basis limit and ωB97M-V's solvation. The separate reactants are the cluster alone, and the etchant with its waters, each at 1 mol/L but for water, which is pure. Every method's barrier is along the path whose top is the lowest found by ωB97M-V, though it may start from a minimum beside that path, and every method's highest free energy is on that same path, which needn't be the lowest by the other methods. These calculations missed their check against measurements. ωB97M-V's barriers are 13 kJ/mol (17%) off on average for molecules in water, and order 49 of 53 clearly different pairs rightly, but its differences are about as far off as the measured ones are large. Against films' etch rates it's 27 kJ/mol (30%) off for Si, Ge and their compounds, and 44 (54%) too low for metals' oxides. It orders only 24 of 35 clear pairs of films rightly, and wrongly makes nitride faster than silica in dilute HF, and Ge slower than Si in H₂O₂.", "In our oxidations by peroxides, ωB97M-V is on average 14 kJ/mol (about 12% of the barrier) above CCSD(T) at 100 highest saddles whose O–O is over 1.7 Å, by up to 49, but on average level with it at 292 shorter ones. So a barrier with a long O–O is probably too high, and its choice between two mechanisms with unlike O–O lengths is unreliable.", "The products' complex is the lowest oxidised form that was found, which may lie further steps beyond the last saddle."], "members": [{"member": "Ge(SiH₃)₃–SiH₃", "note": "Oxidation in several steps. Its record lists a doubt.", "ωB97M-V": 47.1, "PBE0-D3(BJ)": 50.5, "r²SCAN-D4": 46.7, "LC-ωPBE-D3(BJ)": 84.5, "ωB97M-V in C-PCM": 45.0}, {"member": "Ge(OSiH₃)(SiH₃)₂–SiH₃", "note": "Oxidation in several steps. Its record lists a doubt.", "ωB97M-V": 33.8, "PBE0-D3(BJ)": 38.5, "r²SCAN-D4": 32.1, "LC-ωPBE-D3(BJ)": 68.3, "ωB97M-V in C-PCM": 40.6}, {"member": "Ge(OSiH₃)₂(SiH₃)–SiH₃", "note": "Oxidation in several steps.", "ωB97M-V": 38.1, "PBE0-D3(BJ)": 40.8, "r²SCAN-D4": 31.6, "LC-ωPBE-D3(BJ)": 62.6, "ωB97M-V in C-PCM": 35.3}, {"member": "Ge(OSiH₃)₃–SiH₃", "note": "Oxidation in several steps. Its record lists a doubt.", "ωB97M-V": 65.1, "PBE0-D3(BJ)": 54.9, "r²SCAN-D4": 33.3, "LC-ωPBE-D3(BJ)": 83.3, "ωB97M-V in C-PCM": 63.2}], "agreement": {"margin": 4.0, "all methods": {"on_each_member's_sign": {"agree": 4, "disagree": 0}, "on_each_pair's_order": {"agree": 2, "disagree": 2, "too_close_to_tell": 2}}, "PBE0-D3(BJ) against ωB97M-V": {"on_each_member's_sign": {"agree": 4, "disagree": 0}, "on_each_pair's_order": {"agree": 5, "disagree": 0, "too_close_to_tell": 1}, "mean_difference": 0.15, "mean_absolute_difference_as_percent_of_the_mean_size": 11.4, "mean_absolute_difference_in_changes_between_members_as_percent_of_their_mean_size": 44.1}, "r²SCAN-D4 against ωB97M-V": {"on_each_member's_sign": {"agree": 4, "disagree": 0}, "on_each_pair's_order": {"agree": 2, "disagree": 1, "too_close_to_tell": 3}, "mean_difference": -10.1, "mean_absolute_difference_as_percent_of_the_mean_size": 21.9, "mean_absolute_difference_in_changes_between_members_as_percent_of_their_mean_size": 96.2}, "LC-ωPBE-D3(BJ) against ωB97M-V": {"on_each_member's_sign": {"agree": 4, "disagree": 0}, "on_each_pair's_order": {"agree": 4, "disagree": 1, "too_close_to_tell": 1}, "mean_difference": 28.6, "mean_absolute_difference_as_percent_of_the_mean_size": 62.2, "mean_absolute_difference_in_changes_between_members_as_percent_of_their_mean_size": 65.7}, "ωB97M-V in C-PCM against ωB97M-V": {"on_each_member's_sign": {"agree": 4, "disagree": 0}, "on_each_pair's_order": {"agree": 5, "disagree": 1}, "mean_difference": 0.0, "mean_absolute_difference_as_percent_of_the_mean_size": 7.4, "mean_absolute_difference_in_changes_between_members_as_percent_of_their_mean_size": 28.2}}}, {"quantity": "the path's highest free energy above the separate reactants at 25 °C, in kJ/mol", "methods_and_checks": ["Each cluster is a free molecule, whose name gives the bond that breaks after a dash, or as atoms 1 and 2 of its SMILES, and one step's rate isn't a film's etch rate. The functionals' values are def2-TZVPD single points by PySCF 2.15.1, in SMD water unless another continuum is named, on B3LYP-D4's structures, which a learned potential proposed, and with B3LYP-D4's vibrations. Any CCSD(T) is Psi4 1.11's DLPNO, with MP2's correction to the basis limit and ωB97M-V's solvation. The separate reactants are the cluster alone, and the etchant with its waters, each at 1 mol/L but for water, which is pure. Every method's barrier is along the path whose top is the lowest found by ωB97M-V, though it may start from a minimum beside that path, and every method's highest free energy is on that same path, which needn't be the lowest by the other methods. These calculations missed their check against measurements. ωB97M-V's barriers are 13 kJ/mol (17%) off on average for molecules in water, and order 49 of 53 clearly different pairs rightly, but its differences are about as far off as the measured ones are large. Against films' etch rates it's 27 kJ/mol (30%) off for Si, Ge and their compounds, and 44 (54%) too low for metals' oxides. It orders only 24 of 35 clear pairs of films rightly, and wrongly makes nitride faster than silica in dilute HF, and Ge slower than Si in H₂O₂.", "In our oxidations by peroxides, ωB97M-V is on average 14 kJ/mol (about 12% of the barrier) above CCSD(T) at 100 highest saddles whose O–O is over 1.7 Å, by up to 49, but on average level with it at 292 shorter ones. So a barrier with a long O–O is probably too high, and its choice between two mechanisms with unlike O–O lengths is unreliable.", "The products' complex is the lowest oxidised form that was found, which may lie further steps beyond the last saddle."], "members": [{"member": "Ge(SiH₃)₃–SiH₃", "ωB97M-V": 47.1, "PBE0-D3(BJ)": 50.5, "r²SCAN-D4": 46.7, "LC-ωPBE-D3(BJ)": 84.5, "ωB97M-V in C-PCM": 45.0}, {"member": "Ge(OSiH₃)(SiH₃)₂–SiH₃", "ωB97M-V": 33.8, "PBE0-D3(BJ)": 38.5, "r²SCAN-D4": 32.1, "LC-ωPBE-D3(BJ)": 68.3, "ωB97M-V in C-PCM": 40.6}, {"member": "Ge(OSiH₃)₂(SiH₃)–SiH₃", "ωB97M-V": 32.1, "PBE0-D3(BJ)": 40.8, "r²SCAN-D4": 31.6, "LC-ωPBE-D3(BJ)": 62.6, "ωB97M-V in C-PCM": 30.4}, {"member": "Ge(OSiH₃)₃–SiH₃", "ωB97M-V": 36.4, "PBE0-D3(BJ)": 40.1, "r²SCAN-D4": 33.3, "LC-ωPBE-D3(BJ)": 42.3, "ωB97M-V in C-PCM": 36.0}], "agreement": {"margin": 4.0, "all methods": {"on_each_member's_sign": {"agree": 4, "disagree": 0}, "on_each_pair's_order": {"agree": 3, "disagree": 1, "too_close_to_tell": 2}}, "PBE0-D3(BJ) against ωB97M-V": {"on_each_member's_sign": {"agree": 4, "disagree": 0}, "on_each_pair's_order": {"agree": 3, "disagree": 0, "too_close_to_tell": 3}, "mean_difference": 5.12, "mean_absolute_difference_as_percent_of_the_mean_size": 13.7, "mean_absolute_difference_in_changes_between_members_as_percent_of_their_mean_size": 35.5}, "r²SCAN-D4 against ωB97M-V": {"on_each_member's_sign": {"agree": 4, "disagree": 0}, "on_each_pair's_order": {"agree": 3, "disagree": 0, "too_close_to_tell": 3}, "mean_difference": -1.42, "mean_absolute_difference_as_percent_of_the_mean_size": 3.8, "mean_absolute_difference_in_changes_between_members_as_percent_of_their_mean_size": 19.5}, "LC-ωPBE-D3(BJ) against ωB97M-V": {"on_each_member's_sign": {"agree": 4, "disagree": 0}, "on_each_pair's_order": {"agree": 3, "disagree": 1, "too_close_to_tell": 2}, "mean_difference": 27.1, "mean_absolute_difference_as_percent_of_the_mean_size": 72.5, "mean_absolute_difference_in_changes_between_members_as_percent_of_their_mean_size": 206.9}, "ωB97M-V in C-PCM against ωB97M-V": {"on_each_member's_sign": {"agree": 4, "disagree": 0}, "on_each_pair's_order": {"agree": 4, "disagree": 0, "too_close_to_tell": 2}, "mean_difference": 0.65, "mean_absolute_difference_as_percent_of_the_mean_size": 7.4, "mean_absolute_difference_in_changes_between_members_as_percent_of_their_mean_size": 58.8}}}]}